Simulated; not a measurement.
{"reaction": "NbCl5 + (CH3)2NNH2 → Nb(CH3N(CH3)NH)Cl4 + HCl", "what": "Protolysis in the gas: the CH3N(CH3)NH of (CH3)2NNH2 takes the place of Cl on Nb, and that leaves with its H.", "about": "One reaction of two uncharged molecules in the gas. The first is a precursor for atomic layer or chemical vapour deposition, a fragment of one or the product of its earlier exchanges, and the other a co-reactant, etchant, by-product or radical that it may meet. Such reactions run where doses overlap, and are only analogues of those on a surface. The reaction was listed by rule, so the same pair may react faster in another way, and its molecules may never have been made. Each is taken as a monomer, though some, such as BH3 and many of Al's, dimerise. Formulas show which atoms are joined, and no multiple bonds.", "method": {"program": "PySCF 2.15.1, in Gaussian basis sets with density fitting. Elements beyond Kr have scalar-relativistic core potentials, and lighter ones no relativity.", "search": "The learned potential OrbMol-v2 searched each molecule's shapes, conformers and spins. It sought the path from random guesses with the bonds half made, and by drawing the free molecules together, and followed each saddle down on both sides. Isomers of one complex are taken to interconvert freely.", "structures": "The lowest few forms of each molecule and the lowest path's saddles were relaxed in ωB97X-D3(BJ), in def2-TZVP with def2-SVP on C and H. So were that path's intermediates, and the reactants' complex and the deepest one where the potential binds them by over 34 kJ/mol, in one whole spin. That functional also gave the harmonic vibrations (by finite differences), the dipoles, the Mayer bond orders and the Hirshfeld charges, whose free atoms are spherical, spin-restricted Hartree–Fock ones.", "energies": "Single points on those structures in def2-TZVPD, with no counterpoise correction. ωB97M-V is the main method, and each molecule has the spin that is lowest in it. Open shells are unrestricted, and so is a singlet saddle, pair's complex or molecule with a partly filled d shell, where ωB97X-D3(BJ) finds that lower. Those states were tested for stability only in that functional, from which the others start. The d⁰ molecules of Cr, Ru and Os were tested too, unless a doubt says otherwise, but are taken as open shells only where all four functionals prefer that by 8 kJ/mol or more, since exact exchange favours it. Other singlet molecules are restricted and untested. r²SCAN has no exact exchange, and usually puts barriers too low. Spin–orbit coupling is left out, but for the levels of free O, OH and halogen atoms, which are from separate first-order PBE0 runs in our DFT code.", "CCSD(T)": "On restricted Hartree–Fock orbitals with a frozen core, in def2-TZVPP, plus MP2's change on going to def2-QZVPP. It isn't extrapolated to a complete basis. Transition metals' outer s and p shells, and the d shells of Ga to Br and In to I, are correlated in these valence bases with no counterpoise correction, which overbinds their saddles and complexes (by up to 26 kJ/mol, or 39%, in a few tests in MP2).", "thermal_terms": "Ideal gases at 1 bar, of rigid rotors with unscaled harmonic vibrations, each in one conformer. The entropy of modes under about 100 cm⁻¹ is damped by Grimme's formula. All the methods share these terms.", "rates": "Transition-state theory from the free reactants over each saddle, with Eckart's tunnelling. That is in series with their meeting, as hard spheres 5 Å across, and with the products' parting, by detailed balance with such a meeting (or for a single product, with its falling apart at kT/h). They're forward rates, in the limit of high pressure, with any complex in a steady state. An error of 10 kJ/mol changes one eightfold at 300 °C. The shared entropies' error can be tenfold too, and isn't in the spread."}, "known_errors": ["Against measurements on small molecules, ωB97M-V missed three of our five marks. Its reaction enthalpies are off by 7 kJ/mol on average (8%) in 27 cases with no transition metal, which passed, and by 20 (24%) in 14 with one, which missed. Its 16 rates of abstraction are off threefold on average, which passed. Its 12 other rates are off twentyfold, and their changes between like cases by 106%, which missed. The worst are its only two of transition metals: Ti(NMe2)4 with NH3 is ten million times too slow, for no known reason, and Fe(CO)4 with H2, which changes spin, 20,000 times too fast. Its 20 activation energies are off by 7 kJ/mol (42%), which missed. In that order CCSD(T), which lacks that Ti case, is off by 6%, 16%, elevenfold, eightfold and 21%. Four more cases have no calculated rate. Nearly all the rates are of silanes and germanes, and none is of Mo, W, Ru, Rh or Ir, nor of an exchange between centres, a silylation, an addition to an oxo or a transfer of O.", "In 47 random cases with a rate, most of them small, a separate search from other random starts gave one over ten times higher in 1 (2%), by 300,000 times, and over ten times lower in 2.", "DFT refines only the potential's lowest saddle for a stage, unless that fails. "], "molecules": {"NbCl5": {"spin": "singlet", "reacting_bonds": ["Nb–Cl 2.30 Å, order 1.13"], "charges_e": ["Nb +0.74"], "dipole_D": 0.02, "symmetry_number": 6}, "(CH3)2NNH2": {"spin": "singlet", "reacting_bonds": ["H–N 1.01 Å, order 0.99"], "dipole_D": 1.7, "symmetry_number": 1}, "Nb(CH3N(CH3)NH)Cl4": {"spin": "singlet", "reacting_bonds": ["Nb–N 1.90 Å, order 1.06; summed over that group's 2 donor atoms, 1.56"], "charges_e": ["Nb +0.75"], "dipole_D": 7.58, "symmetry_number": 1}, "HCl": {"spin": "singlet", "reacting_bonds": ["H–Cl 1.28 Å, order 0.99"], "dipole_D": 1.26, "symmetry_number": 1}}, "reaction_enthalpy_at_298_K_kJ_mol": {"ωB97M-V": -43.7, "PW6B95-D3(BJ)": -35.0, "PBE0-D3(BJ)": -34.7, "r²SCAN-D4": -26.4, "CCSD(T)": -47.7, "range": "21.3 kJ/mol, 57% of their mean size", "signs": "agree"}, "of_which_zero_point_kJ_mol": -12.3, "reaction_entropy_at_298_K_J_mol_K": -24.0, "ωB97M-V_reaction_free_energy_at_1_bar_kJ_mol": {"100 °C": -34.5, "200 °C": -32.1, "300 °C": -30.0, "400 °C": -27.9}, "paths": [{"whole_spin": "singlet", "tries": 128, "path": "The lowest found. A lower one may exist.", "stages": [{"saddle_between": "the reactants' complex and the products' complex, by descents on the potential, whose saddle is like this one", "imaginary_mode_cm-1": "950i", "enthalpy_over_the_free_reactants_at_298_K_kJ_mol": {"ωB97M-V": -18.7, "PW6B95-D3(BJ)": -18.1, "PBE0-D3(BJ)": -23.8, "r²SCAN-D4": -24.0, "range": "5.9 kJ/mol, 28% of their mean size", "signs": "agree"}, "of_which_zero_point_kJ_mol": -7.8, "entropy_at_298_K_J_mol_K": -186.4, "parting": ["Nb–Cl 2.74 Å, order 0.52", "H–N 1.35 Å, order 0.29"], "forming": ["Nb–N 2.11 Å, order 0.74; summed over that group's 2 donor atoms, 1.16", "H–Cl 1.49 Å, order 0.60"], "charge_on_the_first_reactants_atoms_e": -0.28, "structure_Å": "Nb 0.00 0.00 0.00; Cl 1.91 -0.11 1.28; Cl -0.03 2.30 -0.29; Cl -1.34 0.20 1.85; Cl -2.36 0.27 -1.36; Cl -0.31 -2.33 0.01; C 1.90 1.27 -2.49; H 2.72 1.73 -1.92; H 2.26 0.97 -3.49; H 1.08 1.98 -2.58; N 1.44 0.07 -1.77; C 2.44 -1.01 -1.81; H 2.07 -1.88 -1.25; H 3.36 -0.64 -1.34; H 2.64 -1.29 -2.86; N 0.14 -0.33 -2.08; H 0.08 -1.30 -2.37; H -1.08 0.23 -2.13"}], "lowest_complexes_found": [{"what": "the reactants' complex", "enthalpy_over_the_free_reactants_at_298_K_kJ_mol": {"ωB97M-V": -107.8, "PW6B95-D3(BJ)": -103.3, "PBE0-D3(BJ)": -103.1, "r²SCAN-D4": -101.6, "range": "6.2 kJ/mol, 6% of their mean size", "signs": "agree"}, "entropy_at_298_K_J_mol_K": -172.2, "parting": ["Nb–Cl 2.32 Å, order 1.11", "H–N 1.02 Å, order 0.95"], "forming": ["Nb–N 2.36 Å, order 0.41", "H–Cl 2.62 Å, order 0.00"], "charge_on_the_first_reactants_atoms_e": -0.2}]}], "rates": {"°C": [100, 200, 300, 400], "log10_rate_constant_cm3_per_molecule_and_s": {"ωB97M-V": [-13.5, -13.9, -14.1, -14.2], "PW6B95-D3(BJ)": [-13.6, -14.0, -14.1, -14.2], "PBE0-D3(BJ)": [-12.8, -13.3, -13.6, -13.8], "r²SCAN-D4": [-12.8, -13.3, -13.6, -13.7], "range": [0.8, 0.7, 0.5, 0.5]}, "ωB97M-V_log10_chance_per_collision": [-4.0, -4.4, -4.7, -4.8], "ωB97M-V_limited_at_300_°C_by": "a saddle", "ωB97M-V_tunnelling_factor_at_the_highest_saddle": [1.0, 1.0, 1.0, 1.0]}, "doubts": ["Some of these results are doubtful; see the notes after them."], "notes_on_the_results": {"doubts": ["Its highest saddle lies below the free reactants in electronic energy, where transition-state theory overstates the rate. No barrier was sought on the way into the complex before it."]}, "run_times": ["search over shapes, conformers and spins, with the learned potential OrbMol-v2, 4 runs (2 to 16 atoms): 10 to 103 s each on 4 vCPUs (AMD EPYC, Intel Xeon).", "ωB97X-D3(BJ) relaxations and vibrations, and single points in four functionals, in PySCF (6 atoms): 462 s on 8 vCPUs (AMD EPYC).", "ωB97X-D3(BJ) relaxations and vibrations, and single points in four functionals, in PySCF, 2 runs (2 to 12 atoms): 8 to 291 s each on 4 vCPUs (AMD EPYC).", "ωB97X-D3(BJ) relaxations and vibrations, and single points in four functionals, in PySCF (16 atoms): 1,432 s on 16 vCPUs (AMD EPYC).", "search for a reaction's path, with the learned potential OrbMol-v2, 2 runs (18 atoms): 508 to 533 s each on 16 vCPUs (AMD EPYC).", "ωB97X-D3(BJ) saddle search and vibrations, and single points in four functionals, in PySCF (18 atoms): 1,788 s on 16 vCPUs (AMD EPYC).", "ωB97X-D3(BJ) relaxation of a complex, its vibrations, and single points in four functionals, in PySCF (18 atoms): 1,669 s on 16 vCPUs (AMD EPYC).", "CCSD(T) in a triple-zeta basis, and MP2 in that and a quadruple-zeta one, in PySCF (6 atoms): 583 s on 16 vCPUs (AMD EPYC).", "CCSD(T) in a triple-zeta basis, and MP2 in that and a quadruple-zeta one, in PySCF (12 atoms): 357 s on 8 vCPUs (AMD EPYC).", "CCSD(T) in a triple-zeta basis, and MP2 in that and a quadruple-zeta one, in PySCF (16 atoms): 6,566 s on 32 vCPUs (AMD EPYC).", "CCSD(T) in a triple-zeta basis, and MP2 in that and a quadruple-zeta one, in PySCF (2 atoms): 4 s on 4 vCPUs (AMD EPYC)."]}